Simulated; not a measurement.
{"series": "Adsorption of compounds of Mo on hydroxylated monoclinic ZrO₂(-111), with 4.5 bridging OH per nm², beyond DFT", "what_changes": "the ligands", "about": "These values are gathered from the members' own records, and the series may have further members that aren't given here. A pair of members is compared in the methods that have both. The methods disagree on it if two put it in opposite orders, each by more than any stated margin, and it's otherwise too close to tell if one is within that margin. Signs are counted likewise. A percentage is null where the mean size is within the margin. Agreement between methods doesn't show that they're right.", "quantities": [{"quantity": "adsorption energy, in eV", "methods_and_checks": ["Plane-wave PAW DFT, with one adsorbate in a periodic slab's cell. A learned potential proposed the poses, r²SCAN+rVV10 relaxed the best, and the other functionals took its lowest structure, which they relaxed again on metals and left as it was elsewhere, so another form may be lower in them. Each value is for the lowest structure found in which the adsorbate stays whole, counted from the clean slab and the free adsorbate, and is negative for binding. A member that reacted in every start, or in effect in its lowest structure, is missing. Reactions weren't searched for and no barrier was calculated, so a member with no remark on a lower product may be only metastable too. Members can also differ in their cell, as each one's coverage shows, and unlike surfaces in their slab's thickness and in how fully they're ended. The methods beyond DFT are single points on r²SCAN+rVV10's structures. The RPA takes the whole slab and PBEsol's orbitals, and rSE adds renormalised single excitations. A CCSD(T)-corrected value is RPA+rSE's on the slab, or failing that r²SCAN+rVV10's, plus CCSD(T)'s difference from it on a capped cluster."], "members": [{"member": "MoO2Cl2", "note": "0.8 per nm²; Mo bonded to the surface's O at 2.00 Å, hydrogen-bonded, with 1 Zr–O bond of the slab opened; in r²SCAN+rVV10 its class is unchecked against measurements; in RPA+rSE its class is unchecked against measurements", "RPA+rSE": -2.7, "RPA": -2.4, "r²SCAN+rVV10": -2.67, "rev-vdW-DF2": -2.21, "RPBE-D3": -1.93, "HSE06-D3": -2.87, "ωB97M-V": -2.68}, {"member": "MoOCl4", "note": "0.8 per nm²; Mo bonded to the surface's O at 2.06 Å, hydrogen-bonded, with 1 Zr–O bond of the slab opened; in r²SCAN+rVV10 its class is unchecked against measurements; in RPA+rSE its class is unchecked against measurements", "RPA+rSE": -2.39, "RPA": -2.28, "r²SCAN+rVV10": -2.44, "rev-vdW-DF2": -2.03, "RPBE-D3": -1.8, "HSE06-D3": -2.78, "ωB97M-V": -2.67}, {"member": "Mo(CO)6", "note": "0.8 per nm²; O bonded to the surface's Zr at 2.61 Å; in r²SCAN+rVV10 its class is unchecked against measurements; in RPA+rSE its class is unchecked against measurements", "RPA+rSE": -0.71, "RPA": -0.55, "r²SCAN+rVV10": -0.72, "rev-vdW-DF2": -0.51, "RPBE-D3": -0.5, "HSE06-D3": -0.83, "ωB97M-V": -0.76}], "agreement": {"margin": 0.05, "all methods": {"on_each_member's_sign": {"agree": 3, "disagree": 0}, "on_each_pair's_order": {"agree": 2, "disagree": 0, "too_close_to_tell": 1}}, "RPA against RPA+rSE": {"on_each_member's_sign": {"agree": 3, "disagree": 0}, "on_each_pair's_order": {"agree": 3, "disagree": 0}, "mean_difference": 0.19, "mean_absolute_difference_as_percent_of_the_mean_size": 9.8, "mean_absolute_difference_in_changes_between_members_as_percent_of_their_mean_size": 9.5}, "r²SCAN+rVV10 against RPA+rSE": {"on_each_member's_sign": {"agree": 3, "disagree": 0}, "on_each_pair's_order": {"agree": 3, "disagree": 0}, "mean_difference": -0.01, "mean_absolute_difference_as_percent_of_the_mean_size": 1.6, "mean_absolute_difference_in_changes_between_members_as_percent_of_their_mean_size": 4.0}, "rev-vdW-DF2 against RPA+rSE": {"on_each_member's_sign": {"agree": 3, "disagree": 0}, "on_each_pair's_order": {"agree": 3, "disagree": 0}, "mean_difference": 0.35, "mean_absolute_difference_as_percent_of_the_mean_size": 18.1, "mean_absolute_difference_in_changes_between_members_as_percent_of_their_mean_size": 14.6}, "RPBE-D3 against RPA+rSE": {"on_each_member's_sign": {"agree": 3, "disagree": 0}, "on_each_pair's_order": {"agree": 3, "disagree": 0}, "mean_difference": 0.523, "mean_absolute_difference_as_percent_of_the_mean_size": 27.1, "mean_absolute_difference_in_changes_between_members_as_percent_of_their_mean_size": 28.1}, "HSE06-D3 against RPA+rSE": {"on_each_member's_sign": {"agree": 3, "disagree": 0}, "on_each_pair's_order": {"agree": 3, "disagree": 0}, "mean_difference": -0.227, "mean_absolute_difference_as_percent_of_the_mean_size": 11.7, "mean_absolute_difference_in_changes_between_members_as_percent_of_their_mean_size": 13.6}, "ωB97M-V against RPA+rSE": {"on_each_member's_sign": {"agree": 3, "disagree": 0}, "on_each_pair's_order": {"agree": 2, "disagree": 0, "too_close_to_tell": 1}, "mean_difference": -0.103, "mean_absolute_difference_as_percent_of_the_mean_size": 6.0, "mean_absolute_difference_in_changes_between_members_as_percent_of_their_mean_size": 15.1}}}]}